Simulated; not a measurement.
{"formula": "Fr2RbGdF6", "space_group": "Fm-3m", "property": "relaxed structure and formation energy", "method": {"name": "r²SCAN", "program": "dft", "known_error": "On oxides and halides in our tests, it missed measured formation enthalpies by 0.07 eV per atom and volumes by 1% on average."}, "notes": ["DFT took every step of the relaxation. No distortion of lower symmetry was looked for, except any that an order of spins or orbitals brings, so the crystal may be unstable against one.", "The values with spin–orbit coupling rest on a further run, with no atom moved and the spins started along c. All the others leave it out.", "The hull is built from a list of measured and predicted phases of these elements, in the same method. Most of those were relaxed by a learned potential and then loosely by DFT, which in a few left the potential's cell as it was.", "Our list of phases has no other structure of this formula, so none was compared.", "Nearly all the compounds of Fr from which the hull is built are copies of like elements' compounds, so a missing competing phase is likelier than usual.", "Francium has no stable isotope, so this crystal is radioactive.", "The gap of a halide in r²SCAN is typically 25 to 35% too narrow, by our tests.", "With spin–orbit coupling a gap in r²SCAN is usually too narrow, so it needn't be nearer the real one than the gap without.", "r²SCAN can choose the wrong magnetic order, or give one to a crystal that really has none."], "caution": "Some of these results are doubtful; see the notes after them.", "values": {"formation_energy_eV_per_atom": -3.493, "energy_above_hull_meV_per_atom": 0, "band_gap_eV": 5.79, "gap_is_direct": true, "least_direct_gap_eV": 5.79, "density_g_per_cm3": 5.69, "volume_Å3_per_atom": 23.41, "magnetic_order": "ferromagnetic", "kind_of_order_is_decided_in_this_method": false, "net_moment_μB_per_formula_unit": 7.0, "formation_energy_with_spin_orbit_eV_per_atom": -3.492, "band_gap_with_spin_orbit_eV": 5.59, "dimensions_of_bonding": 3, "is_polar": false, "nearest_neighbours_Å": {"Gd–F": 2.21, "Rb–F": 2.68, "Fr–F": 3.47}, "neighbours": {"Fr": "12 F at 3.47 Å [FrF₁₂ cuboctahedron]", "Rb": "6 F at 2.68 Å [RbF₆ octahedron]", "Gd": "6 F at 2.21 Å [GdF₆ octahedron]", "F": "1 Gd at 2.21 Å, 1 Rb at 2.68 Å and 4 Fr at 3.47 Å"}, "lowest_mixture_of_other_formulas": [{"formula": "Fr3GdF6", "space_group": "P2_1/c", "share_of_atoms": 0.5, "formation_energy_eV_per_atom": -3.462, "structure_is_by_analogy": true}, {"formula": "Rb2GdF5", "space_group": "Pnma", "share_of_atoms": 0.4, "formation_energy_eV_per_atom": -3.698, "structure_is_by_analogy": true}, {"formula": "FrF", "space_group": "Fm-3m", "share_of_atoms": 0.1, "formation_energy_eV_per_atom": -2.761, "structure_is_by_analogy": true}], "energy_above_that_mixture_meV_per_atom": -6}, "structure": {"cell": {"a": 9.783}, "sites": [["Fr", "8c", 0.25, 0.25, 0.25], ["Rb", "4a", 0, 0, 0], ["Gd", "4b", 0.5, 0.5, 0.5], ["F", "24e", 0.2739, 0, 0]], "relaxed_in": "r²SCAN", "before_relaxation": {"source": "a guess, made by putting other elements into another crystal's structure, with its cell estimated from like compounds, by learned potentials and a fit to DFT's volumes", "space_group": "Fm-3m", "cell": {"a": 9.856}, "sites": [["Fr", "8c", 0.25, 0.25, 0.25], ["Rb", "4a", 0, 0, 0], ["Gd", "4b", 0.5, 0.5, 0.5], ["F", "24e", 0.2729, 0, 0]]}}, "notes_on_the_results": {"notes": ["The lowest orders that were compared lie within 1 meV per magnetic atom of each other, so in this method the crystal would order only below about 10 K, if at all, unless other pairs of spins couple more strongly.", "The formation energy is relative to bcc Fr (a calculated form, as the solid has never been made), bcc Rb, ferromagnetic hcp Gd and F₂ molecules.", "The relaxed crystal is itself among the listed phases, one built by analogy with a form of Cs₂RbYF₆.", "The magnetic order is undecided, since the lowest states are too close to rank with confidence.", "The gap depends on the order: in r²SCAN and on the same k-points, another state, with opposed spins and no net moment, has a gap that is 0.07 eV wider.", "The band gap is direct, at Γ. Both edges of the gap belong to the majority spin. The valence bands are as high at X, to within 0.01 eV."]}, "run_times": {"relaxation_and_ground_state": ["r²SCAN single point, 5 runs (spin-polarised): from 13 s (10 atoms, 4×4×4 k-mesh, light settings) to 42 s (20 atoms, 32 k-points, light settings) on 4 vCPUs, summing to 2.3 min.", "r²SCAN single point (20 atoms, 108 k-points, spin-polarised): 25 s on 16 vCPUs (Intel Xeon).", "r²SCAN relaxation (10 atoms, 4×4×4 k-mesh, spin-polarised, 5 steps): 66 s on 4 vCPUs (Intel Xeon).", "r²SCAN single point with band energies, 3 runs (10 atoms, spin-polarised): from 18 s (3×3×3 k-mesh, bands at 6 k-points) to 42 s (6×6×6 k-mesh, bands at 20 k-points) on 4 vCPUs (Intel Xeon), summing to 94 s.", "r²SCAN+SOC single point with band energies (10 atoms, 3×3×3 k-mesh, bands at 6 k-points): 1.9 min on 4 vCPUs (Intel Xeon).", "r²SCAN+SOC single point with band energies (10 atoms, 3×3×3 k-mesh, with a search for the band edges over many further k-points): 2.4 min on 16 vCPUs (Intel Xeon).", "Together these used 73 vCPU-minutes."]}}